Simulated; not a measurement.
{"material": "amorphous Ge₂₈Si₁₅Se₃₄.₂Te₂₂.₈", "family": "chalcogenide glasses", "design": {"Ge": 28, "As": 0, "Sb": 0, "Si": 15, "Ga": 0, "chalcogens": {"Se": 60, "Te": 40}}, "nominal_atomic_percent": {"Ge": 28, "Si": 15, "Se": 34.2, "Te": 22.8}, "method": "One small cell of this glass, which a learned potential quenched from the melt. r²SCAN-D3 in the DFT code relaxed the atoms without spin, in a cell whose volume the potential had set, and HSE06 was run on the result. A gap lies between a cell's highest filled and lowest empty levels at Γ. The gap without tail states leaves about four orbitals per hundred atoms out of each band. The formation energy is from the elements' crystals, with no correction. The quench is many orders of magnitude faster than any real melt's, and the glass has no hydrogen or pores, so a deposited film may be denser or lighter. This composition may crystallise or unmix when it is really melted. In tests r²SCAN-D3 lowered the potential's resting cells by 20 to 75 meV/atom, so the potential's structures are approximate.", "check_against_measurements": "None of these values has been checked against measurements.", "atoms_in_the_cell": {"Ge": 22, "Se": 27, "Si": 12, "Te": 18}, "shows_crystalline_order": false, "formation_energy_ev_per_atom": -0.134, "r2scan_gap_ev": 0.795, "r2scan_gap_without_tail_states_ev": 1.33, "hse06_gap_ev": 1.191, "hse06_gap_without_tail_states_ev": 1.728, "relaxation": {"converged": true, "steps": 13, "energy_change_ev": -1.928, "largest_force_left_ev_per_angstrom": 0.054}, "structure_from_the_learned_potential": {"cubic_cell_side_angstrom": 13.46, "positions_angstrom": {"Ge": [[1.397, 7.749, 5.631], [8.097, 13.149, 11.56], [7.212, 11.256, 2.313], [8.024, 3.785, 2.289], [2.494, 8.682, 11.169], [3.731, 11.941, 8.264], [1.485, 1.775, 3.551], [12.981, 10.544, 10.697], [12.191, 3.815, 3.237], [2.46, 2.029, 7.175], [4.092, 0.144, 10.36], [4.052, 9.212, 3.477], [8.761, 5.436, 11.306], [7.823, 5.193, 7.5], [3.628, 4.896, 5.247], [10.983, 6.456, 8.807], [7.94, 8.571, 9.173], [7.924, 9.944, 0.293], [4.741, 8.007, 7.428], [10.553, 10.994, 10.039], [5.037, 12.556, 2.466], [10.851, 4.857, 12.799]], "Se": [[0.597, 10.284, 12.927], [3.834, 12.266, 12.415], [12.718, 8.556, 6.294], [9.777, 7.673, 10.695], [7.522, 7.534, 0.408], [7.664, 5.66, 3.722], [0.656, 0.352, 0.24], [0.924, 12.443, 10.09], [9.579, 4.338, 9.174], [8.122, 0.412, 0.409], [12.737, 1.556, 7.708], [12.59, 3.686, 11.529], [9.256, 11.953, 3.433], [12.139, 1.322, 3.9], [3.416, 10.878, 1.933], [11.372, 11.385, 7.749], [2.837, 9.647, 5.502], [7.758, 1.837, 3.71], [4.309, 2.797, 2.857], [12.807, 10.753, 3.255], [10.323, 3.485, 1.409], [4.216, 9.644, 9.27], [6.74, 4.005, 0.27], [0.625, 7.091, 3.447], [1.474, 3.545, 5.36], [9.456, 0.92, 6.67], [10.344, 8.204, 3.333]], "Si": [[4.433, 1.098, 1.129], [2.411, 1.81, 13.448], [6.359, 1.783, 13.319], [1.548, 12.25, 12.273], [12.464, 8.633, 4.026], [10.652, 10.361, 2.593], [5.618, 1.894, 4.506], [4.798, 13.178, 4.809], [6.568, 7.236, 2.462], [11.343, 2.009, 5.949], [10.991, 0.117, 8.14], [0.592, 5.131, 12.519]], "Te": [[2.624, 5.917, 11.251], [2.529, 6.232, 7.443], [5.975, 12.129, 6.758], [6.659, 9.266, 4.106], [9.213, 7.513, 6.963], [10.48, 10.377, 0.094], [5.157, 3.04, 6.73], [4.074, 6.864, 2.333], [2.338, 13.307, 5.439], [1.689, 4.028, 1.075], [6.423, 1.577, 10.7], [7.016, 10.74, 11.437], [10.831, 4.416, 5.516], [12.466, 6.86, 13.4], [10.594, 0.247, 10.671], [6.214, 6.431, 9.386], [2.606, 2.288, 10.948], [0.468, 8.503, 9.423]]}}, "structure_relaxed_by_dft": {"cubic_cell_side_angstrom": 13.46, "positions_angstrom": {"Ge": [[1.364, 7.728, 5.745], [8.125, 12.15, 11.608], [7.199, 11.346, 2.226], [8.029, 3.611, 2.138], [2.407, 8.796, 11.265], [3.477, 11.686, 8.19], [1.606, 1.889, 3.453], [12.808, 10.64, 10.568], [12.184, 4.153, 3.061], [2.54, 2.376, 7.035], [3.985, 13.36, 10.347], [4.02, 9.088, 3.608], [8.682, 5.681, 11.288], [7.914, 5.334, 7.537], [3.901, 5.021, 5.221], [10.871, 6.628, 8.711], [7.803, 8.718, 9.26], [7.808, 9.685, 0.437], [4.818, 8.01, 7.504], [10.476, 11.291, 9.68], [4.87, 12.399, 2.605], [10.916, 5.164, 12.694]], "Se": [[0.176, 10.55, 12.935], [3.604, 12.248, 12.498], [12.719, 8.584, 6.392], [9.745, 7.893, 10.683], [7.821, 7.316, 0.824], [7.347, 5.271, 3.746], [0.563, 0.622, 0.161], [0.836, 12.554, 10.061], [9.551, 4.445, 9.287], [8.066, 13.285, 0.502], [12.956, 1.987, 7.574], [12.662, 3.977, 11.464], [9.147, 11.749, 3.612], [12.31, 1.664, 3.796], [3.421, 10.661, 1.96], [11.771, 11.764, 7.562], [2.751, 9.667, 5.535], [7.909, 1.72, 3.624], [4.432, 2.614, 2.753], [12.679, 10.778, 3.277], [10.295, 3.591, 1.349], [4.16, 9.546, 9.348], [6.859, 3.488, 0.055], [0.66, 7.144, 3.509], [1.661, 3.804, 5.111], [9.708, 1.27, 6.627], [10.416, 8.096, 3.304]], "Si": [[4.347, 0.828, 1.031], [2.47, 1.849, 13.35], [6.376, 1.23, 13.312], [1.289, 12.394, 12.284], [12.463, 8.643, 4.117], [10.564, 10.295, 2.577], [5.741, 1.796, 4.438], [4.815, 13.153, 4.922], [6.475, 7.062, 2.618], [11.514, 2.422, 5.834], [11.293, 0.441, 8.068], [0.729, 5.296, 12.536]], "Te": [[2.847, 6.059, 11.408], [2.636, 6.202, 7.476], [5.897, 11.919, 6.809], [6.568, 9.084, 4.207], [9.084, 7.759, 6.94], [10.315, 10.327, 0.07], [5.304, 3.005, 6.63], [3.944, 6.861, 2.271], [2.362, 0.04, 5.519], [1.852, 4.009, 1.026], [6.492, 0.833, 10.779], [6.351, 10.006, 11.863], [10.973, 4.79, 5.422], [12.644, 6.935, 0.196], [10.623, 0.452, 10.455], [6.12, 6.446, 9.397], [2.956, 2.339, 10.918], [0.309, 8.394, 9.677]]}}, "run_times": ["a learned potential's quench at 0.5 K/ps in LAMMPS, 4 melts to a run, 4 runs (399 to 400 atoms): 6,033 to 6,313 s each on 4 vCPUs (AMD EPYC).", "a learned potential's quench of 6 small cells in LAMMPS (79 atoms): 357 s on 4 vCPUs (AMD EPYC).", "r²SCAN-D3 relaxation, 6 runs (79 to 82 atoms): 88 to 315 s each on 16 vCPUs (AMD EPYC, Intel Xeon).", "r²SCAN-D3 single point, 6 runs (79 to 82 atoms): 8 to 20 s each on 16 vCPUs (AMD EPYC, Intel Xeon).", "HSE06 single point, 6 runs (79 to 82 atoms): 28 to 82 s each on 16 vCPUs (AMD EPYC, Intel Xeon)."]}